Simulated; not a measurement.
{"series": "Thermal ALD from Ni(dmap)2 and Al(CH3)3", "what_changes": "the film or its face", "about": "These values are gathered from the members' own records, and the series may have further members that aren't given here. A pair of members is compared in the methods that have both. The methods disagree on it if two put it in opposite orders, each by more than any stated margin, and it's otherwise too close to tell if one is within that margin. Signs are counted likewise. A percentage is null where the mean size is within the margin. Agreement between methods doesn't show that they're right.", "quantities": [{"quantity": "the lowest temperature at which the precursor by itself goes on depositing its metal, or a carbide, nitride, oxide or phosphide of it, in K", "methods_and_checks": ["Our own mean-field simulations of thermal ALD on one face of the film, every 25 °C from 50 to 650 °C, with rate constants from plane-wave DFT: rev-vdW-DF2's structures and vibrations, and each functional's single points. Doses are 10 Pa of the precursor for 2 s and 100 Pa of each co-reactant for 10 s. optB88-vdW is close kin to rev-vdW-DF2, and RPBE has no dispersion, which can give a molecule a false barrier to landing. The model has only the film's own surface and buries free carbon only where a quantity says so, so it can miss the decomposition that ends a real window. It assumes that by-products never return, so that an uphill cycle can run, that a dose of Si or B limits itself, and that just one layer of a compound film can react in a cycle, and mixes freely. It also assumes that H and a co-reactant's own species don't crowd the precursor's, though in DFT's layers they do. Many windows rest on that, so a note gives rev-vdW-DF2's value with shared crowding where it differs. Each cycle has its own list of steps, whose choice can change a carbon-bearing precursor's growth hundreds of times, and decide whether there is any. A full layer can jam, since a step's products need their whole size in it, which can give a false lack of growth. Growth can be very sensitive to those sizes: making one residue 7% smaller cut one cycle's a hundredfold, and giving fragments that differ only in H their own sizes, in place of one, moved some onsets by over 200 K, in several functionals alike. Growth counts as the film's where it's near its composition, the precursor doesn't go on depositing with its residues, and no one foreign solid stays favoured, with over one atom a nm² of its foreign elements on the face, through all the doses (in unlimited growth, the precursor's) of the last cycle, or of most of the last ones where they swing. One usually is after some dose, so a real film may be impure. Growth doesn't count as self-limited where a longer dose of the precursor, or of a co-reactant with Al or Zn, was found to raise the deposit steeply, to several layers. All four functionals put every checked deposition from a halide, a carbonyl or RuO4 too far uphill, by about half of its enthalpy's mean size, so a lack of growth, or etching, may be false even where they agree. This model missed our pass mark against published processes (70% of each outcome right, and temperatures within 50 K, better than guessing their median and 75% in order). So did an earlier version, whose cases guided its changes. It ran at its own doses, on flat faces, and is fitted to no case, but wasn't built blind to any. Growth counted, self-limited or not, at any temperature that the paper tried, unless one foreign solid stayed favoured. The figures are rev-vdW-DF2's. Its new cases are too few for a pass. Of 6 processes that grew the metal, it grew it in 3, but all of those are just old cases with one more dose. In 6 that grew an oxide or a nitride, it grew no metal, but nothing else either. For 7 precursors, its temperatures of decomposition were a mean 219 K from the published ones (42% of the absolute temperature; +162 K with its sign), or 120 K (23%; +40 K) if their carbon can become graphite, against 85 K for guessing their median. Many of the published ones are only upper bounds, and one is disputed. On the old cases, which are no test of the changes, it grew the metal in 19 of the 24 that did (RPBE in 4, and rev-vdW-DF2 in 2 if every adsorbate crowds every other), and wrongly in 3 of the 11 that didn't. It was off by 78 K (16%; +58 K) in 18 lowest reported temperatures of growth, against 47 K for guessing, and by 267 K (50%; +255 K) in 8 of decomposition, or 126 K (24%; +37 K) with graphite, against 86 K. Temperatures outside 50 to 650 °C count as those ends, and without graphite 9 of the 15 precursors didn't decompose below 650 °C. Most of the processes that grew the metal burn the ligands of Ru, Rh or Ir, and none confirms the model's growth from a chloride, or of a silicide or an aluminide. The model also missed our pass mark on published processes for Co, Cu, Ni, Pt, W and four nitrides, with no silicide or aluminide among them. They were listed beforehand, but the model was then changed after runs on closely related cycles, and a few weren't calculated. In rev-vdW-DF2 it grew the metal in 13 of 15 that did (7 if every adsorbate crowds every other, and 4 in RPBE), though two of those were only a Cu precursor's own decomposition. The count stayed at 13 until more of nitrogen's steps were added, which made it 14, but that came after these results had been seen, so the gain is no test. It grew the metal in just 2 of 12 more that had been set aside as poorer tests. It grew a conducting nitride in 2 of 10 that did, and only from 450 °C. Of 28 that gave an oxide, another nitride or nothing, it wrongly grew the conductor in 11 (4 with that crowding), and nothing in 14. With O₂ or O₃ as the only co-reactant, all 12 processes of Co, Cu, Ni and W really gave oxides, but it gave the metal in 7. It was off by a mean 122 K (23% of the absolute temperature; +89 K with its sign) in 11 lowest reported temperatures of growth, most of all on the nitrides, against 79 K for guessing their median. In 11 temperatures of decomposition, many only bounds and none on Cu or Ni, it was off by 264 K (51%; +264 K), or 135 K (26%; +84 K) with graphite, against 66 K. Those figures count as 650 °C the 2 that didn't grow below that, and the 7 that didn't decompose (1 with graphite)."], "members": [{"member": "Ni(111)", "note": "No temperature can be given in r²SCAN+rVV10 and RPBE. With shared crowding, 473 K. With no Hubbard U, rev-vdW-DF2 forms NiO from its elements with a static energy of -1.50 eV, 40% less in size than r²SCAN+rVV10's -2.51, so it may miss an oxide. The precursor's carbon has no sink in the model's main runs, so any that stays shuts the face, and limits the growth by assumption. A lack of deposition by the precursor alone, or a window's upper end, is therefore no sign that it's stable. In the other limit, if its carbon can also become graphite with no barrier, which may be too easy, the precursor alone first goes on depositing at 150 °C in rev-vdW-DF2. Only bare C atoms and chains become graphite, so any other fragments can jam the face, and delay that by over 100 K."}, {"member": "NiAl(100)", "note": "Perhaps lower in rev-vdW-DF2, r²SCAN+rVV10 and optB88-vdW. With shared crowding, 373 K. Any metal from the precursor by itself grows at this compound face's rates, though it would soon cover the face, so such growth may be false. As the precursor lands, a ligand already lets go of much of its hold on the metal, so its binding includes that, and its first barriers aren't those of the whole molecule. Whether a search finds such a form is partly chance, and can make similar precursors' binding differ by over 2 eV. The precursor's carbon has no sink in the model's main runs, so any that stays shuts the face, and limits the growth by assumption. A lack of deposition by the precursor alone, or a window's upper end, is therefore no sign that it's stable. In the other limit, if its carbon can also become graphite with no barrier, which may be too easy, the precursor alone first goes on depositing at 50 °C in rev-vdW-DF2. Only bare C atoms and chains become graphite, so any other fragments can jam the face, and delay that by over 100 K. Near or below the simulated amounts of O*, DFT's layers rebuild the face or react, so their saturation is unsure, and a real face may go on reacting.", "rev-vdW-DF2": 323.0, "r²SCAN+rVV10": 323.0, "optB88-vdW": 323.0, "RPBE": 398.0}, {"member": "NiAl(110)", "note": "No temperature can be given in RPBE. With shared crowding, 398 K. Any metal from the precursor by itself grows at this compound face's rates, though it would soon cover the face, so such growth may be false. The precursor's carbon has no sink in the model's main runs, so any that stays shuts the face, and limits the growth by assumption. A lack of deposition by the precursor alone, or a window's upper end, is therefore no sign that it's stable. In the other limit, if its carbon can also become graphite with no barrier, which may be too easy, the precursor alone first goes on depositing at 75 °C in rev-vdW-DF2. Only bare C atoms and chains become graphite, so any other fragments can jam the face, and delay that by over 100 K.", "rev-vdW-DF2": 348.0, "optB88-vdW": 398.0}, {"member": "Ni₂Al₃(10-11)", "note": "Any metal from the precursor by itself grows at this compound face's rates, though it would soon cover the face, so such growth may be false. As the precursor lands, a ligand already lets go of much of its hold on the metal, so its binding includes that, and its first barriers aren't those of the whole molecule. Whether a search finds such a form is partly chance, and can make similar precursors' binding differ by over 2 eV. The precursor's carbon has no sink in the model's main runs, so any that stays shuts the face, and limits the growth by assumption. A lack of deposition by the precursor alone, or a window's upper end, is therefore no sign that it's stable. In the other limit, if its carbon can also become graphite with no barrier, which may be too easy, the precursor alone first goes on depositing at 225 °C in rev-vdW-DF2. Only bare C atoms and chains become graphite, so any other fragments can jam the face, and delay that by over 100 K. Near or below the simulated amounts of C* and O*, DFT's layers rebuild the face or react, so their saturation is unsure, and a real face may go on reacting.", "rev-vdW-DF2": 523.0, "r²SCAN+rVV10": 798.0, "optB88-vdW": 673.0, "RPBE": 473.0}]}, {"quantity": "the lowest temperature at which one dose of the precursor by itself leaves a C atom a nm² in broken ligands, in K", "methods_and_checks": ["Our own mean-field simulations of thermal ALD on one face of the film, every 25 °C from 50 to 650 °C, with rate constants from plane-wave DFT: rev-vdW-DF2's structures and vibrations, and each functional's single points. Doses are 10 Pa of the precursor for 2 s and 100 Pa of each co-reactant for 10 s. optB88-vdW is close kin to rev-vdW-DF2, and RPBE has no dispersion, which can give a molecule a false barrier to landing. The model has only the film's own surface and buries free carbon only where a quantity says so, so it can miss the decomposition that ends a real window. It assumes that by-products never return, so that an uphill cycle can run, that a dose of Si or B limits itself, and that just one layer of a compound film can react in a cycle, and mixes freely. It also assumes that H and a co-reactant's own species don't crowd the precursor's, though in DFT's layers they do. Many windows rest on that, so a note gives rev-vdW-DF2's value with shared crowding where it differs. Each cycle has its own list of steps, whose choice can change a carbon-bearing precursor's growth hundreds of times, and decide whether there is any. A full layer can jam, since a step's products need their whole size in it, which can give a false lack of growth. Growth can be very sensitive to those sizes: making one residue 7% smaller cut one cycle's a hundredfold, and giving fragments that differ only in H their own sizes, in place of one, moved some onsets by over 200 K, in several functionals alike. Growth counts as the film's where it's near its composition, the precursor doesn't go on depositing with its residues, and no one foreign solid stays favoured, with over one atom a nm² of its foreign elements on the face, through all the doses (in unlimited growth, the precursor's) of the last cycle, or of most of the last ones where they swing. One usually is after some dose, so a real film may be impure. Growth doesn't count as self-limited where a longer dose of the precursor, or of a co-reactant with Al or Zn, was found to raise the deposit steeply, to several layers. All four functionals put every checked deposition from a halide, a carbonyl or RuO4 too far uphill, by about half of its enthalpy's mean size, so a lack of growth, or etching, may be false even where they agree. This model missed our pass mark against published processes (70% of each outcome right, and temperatures within 50 K, better than guessing their median and 75% in order). So did an earlier version, whose cases guided its changes. It ran at its own doses, on flat faces, and is fitted to no case, but wasn't built blind to any. Growth counted, self-limited or not, at any temperature that the paper tried, unless one foreign solid stayed favoured. The figures are rev-vdW-DF2's. Its new cases are too few for a pass. Of 6 processes that grew the metal, it grew it in 3, but all of those are just old cases with one more dose. In 6 that grew an oxide or a nitride, it grew no metal, but nothing else either. For 7 precursors, its temperatures of decomposition were a mean 219 K from the published ones (42% of the absolute temperature; +162 K with its sign), or 120 K (23%; +40 K) if their carbon can become graphite, against 85 K for guessing their median. Many of the published ones are only upper bounds, and one is disputed. On the old cases, which are no test of the changes, it grew the metal in 19 of the 24 that did (RPBE in 4, and rev-vdW-DF2 in 2 if every adsorbate crowds every other), and wrongly in 3 of the 11 that didn't. It was off by 78 K (16%; +58 K) in 18 lowest reported temperatures of growth, against 47 K for guessing, and by 267 K (50%; +255 K) in 8 of decomposition, or 126 K (24%; +37 K) with graphite, against 86 K. Temperatures outside 50 to 650 °C count as those ends, and without graphite 9 of the 15 precursors didn't decompose below 650 °C. Most of the processes that grew the metal burn the ligands of Ru, Rh or Ir, and none confirms the model's growth from a chloride, or of a silicide or an aluminide. The model also missed our pass mark on published processes for Co, Cu, Ni, Pt, W and four nitrides, with no silicide or aluminide among them. They were listed beforehand, but the model was then changed after runs on closely related cycles, and a few weren't calculated. In rev-vdW-DF2 it grew the metal in 13 of 15 that did (7 if every adsorbate crowds every other, and 4 in RPBE), though two of those were only a Cu precursor's own decomposition. The count stayed at 13 until more of nitrogen's steps were added, which made it 14, but that came after these results had been seen, so the gain is no test. It grew the metal in just 2 of 12 more that had been set aside as poorer tests. It grew a conducting nitride in 2 of 10 that did, and only from 450 °C. Of 28 that gave an oxide, another nitride or nothing, it wrongly grew the conductor in 11 (4 with that crowding), and nothing in 14. With O₂ or O₃ as the only co-reactant, all 12 processes of Co, Cu, Ni and W really gave oxides, but it gave the metal in 7. It was off by a mean 122 K (23% of the absolute temperature; +89 K with its sign) in 11 lowest reported temperatures of growth, most of all on the nitrides, against 79 K for guessing their median. In 11 temperatures of decomposition, many only bounds and none on Cu or Ni, it was off by 264 K (51%; +264 K), or 135 K (26%; +84 K) with graphite, against 66 K. Those figures count as 650 °C the 2 that didn't grow below that, and the 7 that didn't decompose (1 with graphite)."], "members": [{"member": "Ni(111)", "note": "None up to 923 K in RPBE. Perhaps lower in rev-vdW-DF2, r²SCAN+rVV10 and optB88-vdW. With no Hubbard U, rev-vdW-DF2 forms NiO from its elements with a static energy of -1.50 eV, 40% less in size than r²SCAN+rVV10's -2.51, so it may miss an oxide. The precursor's carbon has no sink in the model's main runs, so any that stays shuts the face, and limits the growth by assumption. A lack of deposition by the precursor alone, or a window's upper end, is therefore no sign that it's stable. In the other limit, if its carbon can also become graphite with no barrier, which may be too easy, the precursor alone first goes on depositing at 150 °C in rev-vdW-DF2. Only bare C atoms and chains become graphite, so any other fragments can jam the face, and delay that by over 100 K.", "rev-vdW-DF2": 323.0, "r²SCAN+rVV10": 323.0, "optB88-vdW": 323.0}, {"member": "NiAl(100)", "note": "Perhaps lower in optB88-vdW. With shared crowding, 373 K. Any metal from the precursor by itself grows at this compound face's rates, though it would soon cover the face, so such growth may be false. As the precursor lands, a ligand already lets go of much of its hold on the metal, so its binding includes that, and its first barriers aren't those of the whole molecule. Whether a search finds such a form is partly chance, and can make similar precursors' binding differ by over 2 eV. The precursor's carbon has no sink in the model's main runs, so any that stays shuts the face, and limits the growth by assumption. A lack of deposition by the precursor alone, or a window's upper end, is therefore no sign that it's stable. In the other limit, if its carbon can also become graphite with no barrier, which may be too easy, the precursor alone first goes on depositing at 50 °C in rev-vdW-DF2. Only bare C atoms and chains become graphite, so any other fragments can jam the face, and delay that by over 100 K. Near or below the simulated amounts of O*, DFT's layers rebuild the face or react, so their saturation is unsure, and a real face may go on reacting.", "rev-vdW-DF2": 398.0, "r²SCAN+rVV10": 423.0, "optB88-vdW": 323.0, "RPBE": 423.0}, {"member": "NiAl(110)", "note": "None up to 923 K in RPBE. With shared crowding, 423 K. Any metal from the precursor by itself grows at this compound face's rates, though it would soon cover the face, so such growth may be false. The precursor's carbon has no sink in the model's main runs, so any that stays shuts the face, and limits the growth by assumption. A lack of deposition by the precursor alone, or a window's upper end, is therefore no sign that it's stable. In the other limit, if its carbon can also become graphite with no barrier, which may be too easy, the precursor alone first goes on depositing at 75 °C in rev-vdW-DF2. Only bare C atoms and chains become graphite, so any other fragments can jam the face, and delay that by over 100 K.", "rev-vdW-DF2": 398.0, "r²SCAN+rVV10": 398.0}, {"member": "Ni₂Al₃(10-11)", "note": "None up to 923 K in RPBE. Any metal from the precursor by itself grows at this compound face's rates, though it would soon cover the face, so such growth may be false. As the precursor lands, a ligand already lets go of much of its hold on the metal, so its binding includes that, and its first barriers aren't those of the whole molecule. Whether a search finds such a form is partly chance, and can make similar precursors' binding differ by over 2 eV. The precursor's carbon has no sink in the model's main runs, so any that stays shuts the face, and limits the growth by assumption. A lack of deposition by the precursor alone, or a window's upper end, is therefore no sign that it's stable. In the other limit, if its carbon can also become graphite with no barrier, which may be too easy, the precursor alone first goes on depositing at 225 °C in rev-vdW-DF2. Only bare C atoms and chains become graphite, so any other fragments can jam the face, and delay that by over 100 K. Near or below the simulated amounts of C* and O*, DFT's layers rebuild the face or react, so their saturation is unsure, and a real face may go on reacting.", "rev-vdW-DF2": 473.0, "r²SCAN+rVV10": 473.0, "optB88-vdW": 473.0}]}, {"quantity": "the lowest temperature at which the precursor by itself goes on depositing if its carbon can also become graphite with no barrier, in K", "methods_and_checks": ["Our own mean-field simulations of thermal ALD on one face of the film, every 25 °C from 50 to 650 °C, with rate constants from plane-wave DFT: rev-vdW-DF2's structures and vibrations, and each functional's single points. Doses are 10 Pa of the precursor for 2 s and 100 Pa of each co-reactant for 10 s. optB88-vdW is close kin to rev-vdW-DF2, and RPBE has no dispersion, which can give a molecule a false barrier to landing. The model has only the film's own surface and buries free carbon only where a quantity says so, so it can miss the decomposition that ends a real window. It assumes that by-products never return, so that an uphill cycle can run, that a dose of Si or B limits itself, and that just one layer of a compound film can react in a cycle, and mixes freely. It also assumes that H and a co-reactant's own species don't crowd the precursor's, though in DFT's layers they do. Many windows rest on that, so a note gives rev-vdW-DF2's value with shared crowding where it differs. Each cycle has its own list of steps, whose choice can change a carbon-bearing precursor's growth hundreds of times, and decide whether there is any. A full layer can jam, since a step's products need their whole size in it, which can give a false lack of growth. Growth can be very sensitive to those sizes: making one residue 7% smaller cut one cycle's a hundredfold, and giving fragments that differ only in H their own sizes, in place of one, moved some onsets by over 200 K, in several functionals alike. Growth counts as the film's where it's near its composition, the precursor doesn't go on depositing with its residues, and no one foreign solid stays favoured, with over one atom a nm² of its foreign elements on the face, through all the doses (in unlimited growth, the precursor's) of the last cycle, or of most of the last ones where they swing. One usually is after some dose, so a real film may be impure. Growth doesn't count as self-limited where a longer dose of the precursor, or of a co-reactant with Al or Zn, was found to raise the deposit steeply, to several layers. All four functionals put every checked deposition from a halide, a carbonyl or RuO4 too far uphill, by about half of its enthalpy's mean size, so a lack of growth, or etching, may be false even where they agree. This model missed our pass mark against published processes (70% of each outcome right, and temperatures within 50 K, better than guessing their median and 75% in order). So did an earlier version, whose cases guided its changes. It ran at its own doses, on flat faces, and is fitted to no case, but wasn't built blind to any. Growth counted, self-limited or not, at any temperature that the paper tried, unless one foreign solid stayed favoured. The figures are rev-vdW-DF2's. Its new cases are too few for a pass. Of 6 processes that grew the metal, it grew it in 3, but all of those are just old cases with one more dose. In 6 that grew an oxide or a nitride, it grew no metal, but nothing else either. For 7 precursors, its temperatures of decomposition were a mean 219 K from the published ones (42% of the absolute temperature; +162 K with its sign), or 120 K (23%; +40 K) if their carbon can become graphite, against 85 K for guessing their median. Many of the published ones are only upper bounds, and one is disputed. On the old cases, which are no test of the changes, it grew the metal in 19 of the 24 that did (RPBE in 4, and rev-vdW-DF2 in 2 if every adsorbate crowds every other), and wrongly in 3 of the 11 that didn't. It was off by 78 K (16%; +58 K) in 18 lowest reported temperatures of growth, against 47 K for guessing, and by 267 K (50%; +255 K) in 8 of decomposition, or 126 K (24%; +37 K) with graphite, against 86 K. Temperatures outside 50 to 650 °C count as those ends, and without graphite 9 of the 15 precursors didn't decompose below 650 °C. Most of the processes that grew the metal burn the ligands of Ru, Rh or Ir, and none confirms the model's growth from a chloride, or of a silicide or an aluminide. The model also missed our pass mark on published processes for Co, Cu, Ni, Pt, W and four nitrides, with no silicide or aluminide among them. They were listed beforehand, but the model was then changed after runs on closely related cycles, and a few weren't calculated. In rev-vdW-DF2 it grew the metal in 13 of 15 that did (7 if every adsorbate crowds every other, and 4 in RPBE), though two of those were only a Cu precursor's own decomposition. The count stayed at 13 until more of nitrogen's steps were added, which made it 14, but that came after these results had been seen, so the gain is no test. It grew the metal in just 2 of 12 more that had been set aside as poorer tests. It grew a conducting nitride in 2 of 10 that did, and only from 450 °C. Of 28 that gave an oxide, another nitride or nothing, it wrongly grew the conductor in 11 (4 with that crowding), and nothing in 14. With O₂ or O₃ as the only co-reactant, all 12 processes of Co, Cu, Ni and W really gave oxides, but it gave the metal in 7. It was off by a mean 122 K (23% of the absolute temperature; +89 K with its sign) in 11 lowest reported temperatures of growth, most of all on the nitrides, against 79 K for guessing their median. In 11 temperatures of decomposition, many only bounds and none on Cu or Ni, it was off by 264 K (51%; +264 K), or 135 K (26%; +84 K) with graphite, against 66 K. Those figures count as 650 °C the 2 that didn't grow below that, and the 7 that didn't decompose (1 with graphite)."], "members": [{"member": "Ni(111)", "note": "No temperature can be given in RPBE. With no Hubbard U, rev-vdW-DF2 forms NiO from its elements with a static energy of -1.50 eV, 40% less in size than r²SCAN+rVV10's -2.51, so it may miss an oxide. The precursor's carbon has no sink in the model's main runs, so any that stays shuts the face, and limits the growth by assumption. A lack of deposition by the precursor alone, or a window's upper end, is therefore no sign that it's stable. In the other limit, if its carbon can also become graphite with no barrier, which may be too easy, the precursor alone first goes on depositing at 150 °C in rev-vdW-DF2. Only bare C atoms and chains become graphite, so any other fragments can jam the face, and delay that by over 100 K.", "rev-vdW-DF2": 423.0, "optB88-vdW": 423.0}, {"member": "NiAl(100)", "note": "Perhaps lower in rev-vdW-DF2, r²SCAN+rVV10 and optB88-vdW. With shared crowding, 373 K. Any metal from the precursor by itself grows at this compound face's rates, though it would soon cover the face, so such growth may be false. As the precursor lands, a ligand already lets go of much of its hold on the metal, so its binding includes that, and its first barriers aren't those of the whole molecule. Whether a search finds such a form is partly chance, and can make similar precursors' binding differ by over 2 eV. The precursor's carbon has no sink in the model's main runs, so any that stays shuts the face, and limits the growth by assumption. A lack of deposition by the precursor alone, or a window's upper end, is therefore no sign that it's stable. In the other limit, if its carbon can also become graphite with no barrier, which may be too easy, the precursor alone first goes on depositing at 50 °C in rev-vdW-DF2. Only bare C atoms and chains become graphite, so any other fragments can jam the face, and delay that by over 100 K. Near or below the simulated amounts of O*, DFT's layers rebuild the face or react, so their saturation is unsure, and a real face may go on reacting.", "rev-vdW-DF2": 323.0, "r²SCAN+rVV10": 323.0, "optB88-vdW": 323.0, "RPBE": 398.0}, {"member": "NiAl(110)", "note": "No temperature can be given in RPBE. With shared crowding, 398 K. Any metal from the precursor by itself grows at this compound face's rates, though it would soon cover the face, so such growth may be false. The precursor's carbon has no sink in the model's main runs, so any that stays shuts the face, and limits the growth by assumption. A lack of deposition by the precursor alone, or a window's upper end, is therefore no sign that it's stable. In the other limit, if its carbon can also become graphite with no barrier, which may be too easy, the precursor alone first goes on depositing at 75 °C in rev-vdW-DF2. Only bare C atoms and chains become graphite, so any other fragments can jam the face, and delay that by over 100 K.", "rev-vdW-DF2": 348.0, "optB88-vdW": 398.0}, {"member": "Ni₂Al₃(10-11)", "note": "With shared crowding, 523 K. Any metal from the precursor by itself grows at this compound face's rates, though it would soon cover the face, so such growth may be false. As the precursor lands, a ligand already lets go of much of its hold on the metal, so its binding includes that, and its first barriers aren't those of the whole molecule. Whether a search finds such a form is partly chance, and can make similar precursors' binding differ by over 2 eV. The precursor's carbon has no sink in the model's main runs, so any that stays shuts the face, and limits the growth by assumption. A lack of deposition by the precursor alone, or a window's upper end, is therefore no sign that it's stable. In the other limit, if its carbon can also become graphite with no barrier, which may be too easy, the precursor alone first goes on depositing at 225 °C in rev-vdW-DF2. Only bare C atoms and chains become graphite, so any other fragments can jam the face, and delay that by over 100 K. Near or below the simulated amounts of C* and O*, DFT's layers rebuild the face or react, so their saturation is unsure, and a real face may go on reacting.", "rev-vdW-DF2": 498.0, "r²SCAN+rVV10": 523.0, "optB88-vdW": 498.0, "RPBE": 473.0}]}, {"quantity": "the width of the film's window of self-limited growth up to 400 °C, in K (25 for each temperature in it)", "methods_and_checks": ["Our own mean-field simulations of thermal ALD on one face of the film, every 25 °C from 50 to 650 °C, with rate constants from plane-wave DFT: rev-vdW-DF2's structures and vibrations, and each functional's single points. Doses are 10 Pa of the precursor for 2 s and 100 Pa of each co-reactant for 10 s. optB88-vdW is close kin to rev-vdW-DF2, and RPBE has no dispersion, which can give a molecule a false barrier to landing. The model has only the film's own surface and buries free carbon only where a quantity says so, so it can miss the decomposition that ends a real window. It assumes that by-products never return, so that an uphill cycle can run, that a dose of Si or B limits itself, and that just one layer of a compound film can react in a cycle, and mixes freely. It also assumes that H and a co-reactant's own species don't crowd the precursor's, though in DFT's layers they do. Many windows rest on that, so a note gives rev-vdW-DF2's value with shared crowding where it differs. Each cycle has its own list of steps, whose choice can change a carbon-bearing precursor's growth hundreds of times, and decide whether there is any. A full layer can jam, since a step's products need their whole size in it, which can give a false lack of growth. Growth can be very sensitive to those sizes: making one residue 7% smaller cut one cycle's a hundredfold, and giving fragments that differ only in H their own sizes, in place of one, moved some onsets by over 200 K, in several functionals alike. Growth counts as the film's where it's near its composition, the precursor doesn't go on depositing with its residues, and no one foreign solid stays favoured, with over one atom a nm² of its foreign elements on the face, through all the doses (in unlimited growth, the precursor's) of the last cycle, or of most of the last ones where they swing. One usually is after some dose, so a real film may be impure. Growth doesn't count as self-limited where a longer dose of the precursor, or of a co-reactant with Al or Zn, was found to raise the deposit steeply, to several layers. All four functionals put every checked deposition from a halide, a carbonyl or RuO4 too far uphill, by about half of its enthalpy's mean size, so a lack of growth, or etching, may be false even where they agree. This model missed our pass mark against published processes (70% of each outcome right, and temperatures within 50 K, better than guessing their median and 75% in order). So did an earlier version, whose cases guided its changes. It ran at its own doses, on flat faces, and is fitted to no case, but wasn't built blind to any. Growth counted, self-limited or not, at any temperature that the paper tried, unless one foreign solid stayed favoured. The figures are rev-vdW-DF2's. Its new cases are too few for a pass. Of 6 processes that grew the metal, it grew it in 3, but all of those are just old cases with one more dose. In 6 that grew an oxide or a nitride, it grew no metal, but nothing else either. For 7 precursors, its temperatures of decomposition were a mean 219 K from the published ones (42% of the absolute temperature; +162 K with its sign), or 120 K (23%; +40 K) if their carbon can become graphite, against 85 K for guessing their median. Many of the published ones are only upper bounds, and one is disputed. On the old cases, which are no test of the changes, it grew the metal in 19 of the 24 that did (RPBE in 4, and rev-vdW-DF2 in 2 if every adsorbate crowds every other), and wrongly in 3 of the 11 that didn't. It was off by 78 K (16%; +58 K) in 18 lowest reported temperatures of growth, against 47 K for guessing, and by 267 K (50%; +255 K) in 8 of decomposition, or 126 K (24%; +37 K) with graphite, against 86 K. Temperatures outside 50 to 650 °C count as those ends, and without graphite 9 of the 15 precursors didn't decompose below 650 °C. Most of the processes that grew the metal burn the ligands of Ru, Rh or Ir, and none confirms the model's growth from a chloride, or of a silicide or an aluminide. The model also missed our pass mark on published processes for Co, Cu, Ni, Pt, W and four nitrides, with no silicide or aluminide among them. They were listed beforehand, but the model was then changed after runs on closely related cycles, and a few weren't calculated. In rev-vdW-DF2 it grew the metal in 13 of 15 that did (7 if every adsorbate crowds every other, and 4 in RPBE), though two of those were only a Cu precursor's own decomposition. The count stayed at 13 until more of nitrogen's steps were added, which made it 14, but that came after these results had been seen, so the gain is no test. It grew the metal in just 2 of 12 more that had been set aside as poorer tests. It grew a conducting nitride in 2 of 10 that did, and only from 450 °C. Of 28 that gave an oxide, another nitride or nothing, it wrongly grew the conductor in 11 (4 with that crowding), and nothing in 14. With O₂ or O₃ as the only co-reactant, all 12 processes of Co, Cu, Ni and W really gave oxides, but it gave the metal in 7. It was off by a mean 122 K (23% of the absolute temperature; +89 K with its sign) in 11 lowest reported temperatures of growth, most of all on the nitrides, against 79 K for guessing their median. In 11 temperatures of decomposition, many only bounds and none on Cu or Ni, it was off by 264 K (51%; +264 K), or 135 K (26%; +84 K) with graphite, against 66 K. Those figures count as 650 °C the 2 that didn't grow below that, and the 7 that didn't decompose (1 with graphite)."], "members": [{"member": "Ni(111)", "note": "With no Hubbard U, rev-vdW-DF2 forms NiO from its elements with a static energy of -1.50 eV, 40% less in size than r²SCAN+rVV10's -2.51, so it may miss an oxide. The precursor's carbon has no sink in the model's main runs, so any that stays shuts the face, and limits the growth by assumption. A lack of deposition by the precursor alone, or a window's upper end, is therefore no sign that it's stable. In the other limit, if its carbon can also become graphite with no barrier, which may be too easy, the precursor alone first goes on depositing at 150 °C in rev-vdW-DF2. Only bare C atoms and chains become graphite, so any other fragments can jam the face, and delay that by over 100 K.", "rev-vdW-DF2": 0.0, "r²SCAN+rVV10": 0.0, "optB88-vdW": 0.0, "RPBE": 0.0}, {"member": "NiAl(100)", "note": "Any metal from the precursor by itself grows at this compound face's rates, though it would soon cover the face, so such growth may be false. As the precursor lands, a ligand already lets go of much of its hold on the metal, so its binding includes that, and its first barriers aren't those of the whole molecule. Whether a search finds such a form is partly chance, and can make similar precursors' binding differ by over 2 eV. The precursor's carbon has no sink in the model's main runs, so any that stays shuts the face, and limits the growth by assumption. A lack of deposition by the precursor alone, or a window's upper end, is therefore no sign that it's stable. In the other limit, if its carbon can also become graphite with no barrier, which may be too easy, the precursor alone first goes on depositing at 50 °C in rev-vdW-DF2. Only bare C atoms and chains become graphite, so any other fragments can jam the face, and delay that by over 100 K. At 400 °C in rev-vdW-DF2; 150 °C in r²SCAN+rVV10 the cycles don't settle, but swing, and their mean is given. Such swings need the model's uniform layer, and may not be real. Near or below the simulated amounts of O*, DFT's layers rebuild the face or react, so their saturation is unsure, and a real face may go on reacting.", "rev-vdW-DF2": 0.0, "r²SCAN+rVV10": 0.0, "optB88-vdW": 0.0, "RPBE": 0.0}, {"member": "NiAl(110)", "note": "Any metal from the precursor by itself grows at this compound face's rates, though it would soon cover the face, so such growth may be false. The precursor's carbon has no sink in the model's main runs, so any that stays shuts the face, and limits the growth by assumption. A lack of deposition by the precursor alone, or a window's upper end, is therefore no sign that it's stable. In the other limit, if its carbon can also become graphite with no barrier, which may be too easy, the precursor alone first goes on depositing at 75 °C in rev-vdW-DF2. Only bare C atoms and chains become graphite, so any other fragments can jam the face, and delay that by over 100 K. Growth counts as self-limited at 300 to 325 °C in optB88-vdW, though it's unlimited at a lower temperature. Only thresholds tell the two apart, so it may still rise in step with the dose.", "rev-vdW-DF2": 0.0, "r²SCAN+rVV10": 0.0, "optB88-vdW": 0.0, "RPBE": 0.0}, {"member": "Ni₂Al₃(10-11)", "note": "Any metal from the precursor by itself grows at this compound face's rates, though it would soon cover the face, so such growth may be false. As the precursor lands, a ligand already lets go of much of its hold on the metal, so its binding includes that, and its first barriers aren't those of the whole molecule. Whether a search finds such a form is partly chance, and can make similar precursors' binding differ by over 2 eV. The precursor's carbon has no sink in the model's main runs, so any that stays shuts the face, and limits the growth by assumption. A lack of deposition by the precursor alone, or a window's upper end, is therefore no sign that it's stable. In the other limit, if its carbon can also become graphite with no barrier, which may be too easy, the precursor alone first goes on depositing at 225 °C in rev-vdW-DF2. Only bare C atoms and chains become graphite, so any other fragments can jam the face, and delay that by over 100 K. At 100 °C in RPBE, where no growth is given, Ni starts to deposit within 200 more cycles, though perhaps not as the pure film. A functional was run so long at one temperature at most, so growth may start late at others too. At 225 °C in rev-vdW-DF2 the cycles don't settle, but swing, and their mean is given. Such swings need the model's uniform layer, and may not be real. Near or below the simulated amounts of C* and O*, DFT's layers rebuild the face or react, so their saturation is unsure, and a real face may go on reacting.", "rev-vdW-DF2": 0.0, "r²SCAN+rVV10": 0.0, "optB88-vdW": 0.0, "RPBE": 0.0}], "agreement": {"margin": 25.0, "all methods but RPBE": {"on_each_member's_sign": {"agree": 0, "disagree": 0, "too_close_to_tell": 4}, "on_each_pair's_order": {"agree": 0, "disagree": 0, "too_close_to_tell": 6}}, "all methods": {"on_each_member's_sign": {"agree": 0, "disagree": 0, "too_close_to_tell": 4}, "on_each_pair's_order": {"agree": 0, "disagree": 0, "too_close_to_tell": 6}}, "r²SCAN+rVV10 against rev-vdW-DF2": {"on_each_member's_sign": {"agree": 0, "disagree": 0, "too_close_to_tell": 4}, "on_each_pair's_order": {"agree": 0, "disagree": 0, "too_close_to_tell": 6}, "mean_difference": 0.0, "mean_absolute_difference_as_percent_of_the_mean_size": null, "mean_absolute_difference_in_changes_between_members_as_percent_of_their_mean_size": null}, "optB88-vdW against rev-vdW-DF2": {"on_each_member's_sign": {"agree": 0, "disagree": 0, "too_close_to_tell": 4}, "on_each_pair's_order": {"agree": 0, "disagree": 0, "too_close_to_tell": 6}, "mean_difference": 0.0, "mean_absolute_difference_as_percent_of_the_mean_size": null, "mean_absolute_difference_in_changes_between_members_as_percent_of_their_mean_size": null}, "RPBE against rev-vdW-DF2": {"on_each_member's_sign": {"agree": 0, "disagree": 0, "too_close_to_tell": 4}, "on_each_pair's_order": {"agree": 0, "disagree": 0, "too_close_to_tell": 6}, "mean_difference": 0.0, "mean_absolute_difference_as_percent_of_the_mean_size": null, "mean_absolute_difference_in_changes_between_members_as_percent_of_their_mean_size": null}}}]}